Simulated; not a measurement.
{"formula": "K2SiS3", "space_group": "P-1", "property": "band gap", "method": {"name": "HSE06, without phonons or spin–orbit coupling, but for the values that name the coupling", "program": "dft", "known_error": "In our tests on 150 semiconductors to which it gave 1 to 4 eV, HSE06 missed the measured gap by 0.3 eV on average, and was up to about 1 eV too narrow in ionic ones."}, "notes": ["HSE06's band edges were sought on its k-mesh, at points where the ground state's bands lie at or near their edges, and where its own levels pointed to a narrower gap. So a place that symmetry doesn't fix is usually taken from those bands, and is only rough.", "Coordinates of k are in the reciprocal axes of the conventional cell."], "structure": {"cell": {"a": 6.595, "b": 7.096, "c": 8.107, "alpha": 73.75, "beta": 69.21, "gamma": 65.06}, "sites": [["K", "2i", 0.085, 0.2018, 0.1339], ["K", "2i", 0.3345, 0.5603, 0.3093], ["Si", "2i", 0.3712, 0.0562, 0.6827], ["S", "2i", 0.1788, 0.3669, 0.7209], ["S", "2i", 0.2771, 0.9704, 0.486], ["S", "2i", 0.3794, 0.8271, 0.907]], "relaxed_in": "r²SCAN+rVV10", "starting_structure": "a guess, made by putting other elements into another crystal's structure, and relaxing or resizing it with learned potentials"}, "values": {"band_gap_eV": 3.93, "gap_type": "indirect", "valence_top_at": "Γ", "conduction_bottom_at": "zone-boundary point k = (0, 0.5, 0)", "least_direct_gap_eV": 4.02, "least_direct_gap_at": "near k = (0, 0.44, 0.04)", "band_gap_with_spin_orbit_eV": 3.93}, "ground_state": {"method": "r²SCAN+rVV10", "program": "dft", "energy_above_hull_meV_per_atom": 0, "band_gap_eV": 3.22, "magnetic_order": "none"}, "notes_on_the_results": {"notes": ["Spin–orbit coupling doesn't change the gap in r²SCAN on this structure, and so is taken not to change HSE06's."]}, "run_times": {"this_property": ["HSE06 single point with band energies (12 atoms, 18 k-points, bands at 7 k-points): 13 s on 16 vCPUs (Intel Xeon).", "r²SCAN single point (12 atoms, 36 k-points): 12 s on 4 vCPUs (Intel Xeon).", "r²SCAN single point (12 atoms, 120 k-points): 30 s on 16 vCPUs (Intel Xeon).", "r²SCAN single point with band energies (12 atoms, 36 k-points, bands at 155 k-points): 8 s on 16 vCPUs (Intel Xeon).", "r²SCAN single point with band energies, 2 runs (12 atoms, 36 k-points, bands at 15 k-points): 11 to 12 s each on 4 vCPUs (Intel Xeon).", "r²SCAN+SOC single point with band energies (12 atoms, 36 k-points, with a search for the band edges over many further k-points): 14 s on 16 vCPUs (Intel Xeon).", "Together these used 20 vCPU-minutes.", "Of these, the runs added for a study of the band edges with spin–orbit coupling (methods run: r²SCAN, r²SCAN+SOC) used 16 vCPU-minutes.", "A calculation may also rest on runs that weren't added for it."]}}